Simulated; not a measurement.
{"formula": "NaBaBSe3", "space_group": "C2/m", "property": "effective masses", "method": {"name": "r²SCAN+rVV10 without spin–orbit coupling or phonons, as the bare bands' conductivity masses, averaged over each edge's carriers at 300 K", "program": "The DFT code and BoltzTraP2 26.3.1", "known_error": "In our tests against HSE06 with spin–orbit coupling, r²SCAN's mean masses were 8% off for the electrons of 12 semiconductors and 13% off for the holes of nine, which were mostly too light."}, "notes": ["A carrier's mass is the harmonic mean over directions.", "The distance to the next band is the least at one k-point, among the states within 0.1 eV of the edge.", "Coordinates of k are in the reciprocal axes of the conventional cell.", "The remaining notes are on the crystal's structure and ground state.", "The gap in r²SCAN+rVV10 is typically 20 to 30% too narrow, by our tests."], "structure": {"cell": {"a": 12.069, "b": 7.046, "c": 7.553, "beta": 104.93}, "sites": [["Na", "2a", 0, 0, 0], ["Na", "2c", 0, 0, 0.5], ["Ba", "4i", 0.3368, 0, 0.2757], ["B", "4i", 0.3324, 0, 0.7486], ["Se", "4i", 0.1931, 0, 0.8345], ["Se", "8j", 0.0994, 0.2635, 0.3016]], "relaxed_in": "r²SCAN+rVV10", "starting_structure": "a guess, made by putting other elements into another crystal's structure, and relaxing or resizing it with learned potentials"}, "values": {"electron_mass_mₑ": 1.2, "electron_masses_by_direction_mₑ": {"at 3° from c": 0.88, "along b": 1.0, "at 3° from the normal to the bc plane": 2.9}, "electron_density_of_states_mass_mₑ": 1.4, "effective_density_of_conduction_states_at_300_K_per_cm3": 4.3e+19, "conduction_bottom_at": "zone-boundary point k = (1, 0, −0.5)", "distance_to_the_next_conduction_band_eV": 0.37, "hole_mass_mₑ": 0.8, "hole_masses_by_direction_mₑ": {"along b": 0.45, "at 3° from a": 0.68, "at 3° from the normal to the ab plane": 19}, "hole_density_of_states_mass_mₑ": 2.1, "effective_density_of_valence_states_at_300_K_per_cm3": 7.7e+19, "valence_top_at": "near k = (0.11, 0, −0.2)", "distance_to_the_next_valence_band_eV": 0.02}, "ground_state": {"method": "r²SCAN+rVV10", "program": "dft", "energy_above_hull_meV_per_atom": 0, "magnetic_order": "none"}, "run_times": {"this_property": ["r²SCAN+rVV10 single point with band energies, 6 runs (12 atoms, 36 k-points): from 12 s (bands at 55 k-points) to 23 s (bands at 320 k-points) on 16 vCPUs (Intel Xeon), summing to 1.8 min.", "r²SCAN+rVV10 single point with band energies (12 atoms, 36 k-points, bands at 1 k-point): 5 s on 4 vCPUs (AMD EPYC).", "BoltzTraP2, band interpolation and Boltzmann transport (12 atoms, 5 bands, 730 irreducible k-points): 23 s on 4 vCPUs (Intel Xeon).", "Together these used 30 vCPU-minutes."]}}